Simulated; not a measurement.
{"reaction": "GaF3 + Al(CH3)2Cl → GaClF2 + Al(CH3)2F", "what": "Exchange of ligands in the gas: F on Ga changes places with Cl on the Al of Al(CH3)2Cl.", "about": "One reaction of two uncharged molecules in the gas. The first is a precursor for atomic layer or chemical vapour deposition, a fragment of one or the product of its earlier exchanges, and the other a co-reactant, etchant, by-product or radical that it may meet. Such reactions run where doses overlap, and are only analogues of those on a surface. The reaction was listed by rule, so the same pair may react faster in another way, and its molecules may never have been made. Each is taken as a monomer, though some, such as BH3 and many of Al's, dimerise. Formulas show which atoms are joined, and no multiple bonds.", "method": {"program": "PySCF 2.15.1, in Gaussian basis sets with density fitting. Elements beyond Kr have scalar-relativistic core potentials, and lighter ones no relativity.", "search": "The learned potential OrbMol-v2 searched each molecule's shapes, conformers and spins. It sought the path from random guesses with the bonds half made, and by drawing the free molecules together, and followed each saddle down on both sides. Isomers of one complex are taken to interconvert freely.", "structures": "The lowest few forms of each molecule and the lowest path's saddles were relaxed in ωB97X-D3(BJ), in def2-TZVP with def2-SVP on C and H. So were that path's intermediates, and the reactants' complex and the deepest one where the potential binds them by over 34 kJ/mol, in one whole spin. That functional also gave the harmonic vibrations (by finite differences), the dipoles, the Mayer bond orders and the Hirshfeld charges, whose free atoms are spherical, spin-restricted Hartree–Fock ones.", "energies": "Single points on those structures in def2-TZVPD, with no counterpoise correction. ωB97M-V is the main method, and each molecule has the spin that is lowest in it. Open shells are unrestricted, and so is a singlet saddle, pair's complex or molecule with a partly filled d shell, where ωB97X-D3(BJ) finds that lower. Those states were tested for stability only in that functional, from which the others start. The d⁰ molecules of Cr, Ru and Os were tested too, unless a doubt says otherwise, but are taken as open shells only where all four functionals prefer that by 8 kJ/mol or more, since exact exchange favours it. Other singlet molecules are restricted and untested. r²SCAN has no exact exchange, and usually puts barriers too low. Spin–orbit coupling is left out, but for the levels of free O, OH and halogen atoms, which are from separate first-order PBE0 runs in our DFT code.", "CCSD(T)": "On restricted Hartree–Fock orbitals with a frozen core, in def2-TZVPP, plus MP2's change on going to def2-QZVPP. It isn't extrapolated to a complete basis. Transition metals' outer s and p shells, and the d shells of Ga to Br and In to I, are correlated in these valence bases with no counterpoise correction, which overbinds their saddles and complexes (by up to 26 kJ/mol, or 39%, in a few tests in MP2).", "thermal_terms": "Ideal gases at 1 bar, of rigid rotors with unscaled harmonic vibrations, each in one conformer. The entropy of modes under about 100 cm⁻¹ is damped by Grimme's formula. All the methods share these terms.", "rates": "Transition-state theory from the free reactants over each saddle, with Eckart's tunnelling. That is in series with their meeting, as hard spheres 5 Å across, and with the products' parting, by detailed balance with such a meeting (or for a single product, with its falling apart at kT/h). They're forward rates, in the limit of high pressure, with any complex in a steady state. An error of 10 kJ/mol changes one eightfold at 300 °C. The shared entropies' error can be tenfold too, and isn't in the spread."}, "known_errors": ["Against measurements on small molecules, ωB97M-V missed three of our five marks. Its reaction enthalpies are off by 7 kJ/mol on average (8%) in 27 cases with no transition metal, which passed, and by 20 (24%) in 14 with one, which missed. Its 16 rates of abstraction are off threefold on average, which passed. Its 12 other rates are off twentyfold, and their changes between like cases by 106%, which missed. The worst are its only two of transition metals: Ti(NMe2)4 with NH3 is ten million times too slow, for no known reason, and Fe(CO)4 with H2, which changes spin, 20,000 times too fast. Its 20 activation energies are off by 7 kJ/mol (42%), which missed. In that order CCSD(T), which lacks that Ti case, is off by 6%, 16%, elevenfold, eightfold and 21%. Four more cases have no calculated rate. Nearly all the rates are of silanes and germanes, and none is of Mo, W, Ru, Rh or Ir, nor of an exchange between centres, a silylation, an addition to an oxo or a transfer of O.", "In 47 random cases with a rate, most of them small, a separate search from other random starts gave one over ten times higher in 1 (2%), by 300,000 times, and over ten times lower in 2.", "DFT refines only the potential's lowest saddle for a stage, unless that fails. "], "molecules": {"GaF3": {"spin": "singlet", "reacting_bonds": ["Ga–F 1.73 Å, order 1.06"], "charges_e": ["Ga +0.83"], "dipole_D": 0.02, "symmetry_number": 6}, "Al(CH3)2Cl": {"spin": "singlet", "reacting_bonds": ["Al–Cl 2.11 Å, order 1.14"], "charges_e": ["Al +0.58"], "dipole_D": 2.18, "symmetry_number": 2}, "GaClF2": {"spin": "singlet", "reacting_bonds": ["Ga–Cl 2.09 Å, order 1.22"], "charges_e": ["Ga +0.72"], "dipole_D": 0.96, "symmetry_number": 2}, "Al(CH3)2F": {"spin": "singlet", "reacting_bonds": ["Al–F 1.67 Å, order 1.06"], "charges_e": ["Al +0.65"], "dipole_D": 1.97, "symmetry_number": 2}}, "reaction_enthalpy_at_298_K_kJ_mol": {"ωB97M-V": -57.8, "PW6B95-D3(BJ)": -58.3, "PBE0-D3(BJ)": -55.9, "r²SCAN-D4": -56.7, "CCSD(T)": -58.8, "range": "2.9 kJ/mol, 5% of their mean size", "signs": "agree"}, "of_which_zero_point_kJ_mol": 0.0, "reaction_entropy_at_298_K_J_mol_K": 11.4, "ωB97M-V_reaction_free_energy_at_1_bar_kJ_mol": {"100 °C": -62.0, "200 °C": -63.1, "300 °C": -64.2, "400 °C": -65.4}, "paths": [{"whole_spin": "singlet", "tries": 64, "path": "The lowest found. A lower one may exist.", "stages": [{"no_barrier": "On the potential the free reactants can fall together into an intermediate with both the old and the new bonds with no barrier. ωB97X-D3(BJ) single points at 25 places on that approach, from +1 to -212 kJ/mol over those molecules in their lowest spins, show none over 4 kJ/mol, though one between two of them wouldn't show, and that functional and basis tend to bind more than ωB97M-V does."}, {"no_barrier": "On the potential the free products can fall together into an intermediate with both the old and the new bonds with no barrier. ωB97X-D3(BJ) single points at 22 places on that approach, from +1 to -155 kJ/mol over those molecules in their lowest spins, show none over 4 kJ/mol, though one between two of them wouldn't show, and that functional and basis tend to bind more than ωB97M-V does."}], "lowest_complexes_found": [{"what": "the products' complex", "enthalpy_over_the_free_reactants_at_298_K_kJ_mol": {"ωB97M-V": -238.1, "PW6B95-D3(BJ)": -235.8, "PBE0-D3(BJ)": -230.7, "r²SCAN-D4": -242.6, "range": "11.9 kJ/mol, 5% of their mean size", "signs": "agree"}, "entropy_at_298_K_J_mol_K": -173.2, "parting": ["Ga–F 1.90 Å, order 0.56", "Al–Cl 4.32 Å, order 0.00"], "forming": ["Ga–Cl 2.10 Å, order 1.20", "Al–F 1.86 Å, order 0.55"], "other_bonds_between_the_two": ["F–Al 1.86 Å, order 0.55"], "charge_on_the_first_reactants_atoms_e": -0.03}, {"what": "an intermediate with both the old and the new bonds", "enthalpy_over_the_free_reactants_at_298_K_kJ_mol": {"ωB97M-V": -189.0, "PW6B95-D3(BJ)": -187.7, "PBE0-D3(BJ)": -185.9, "r²SCAN-D4": -193.9, "range": "8.0 kJ/mol, 4% of their mean size", "signs": "agree"}, "entropy_at_298_K_J_mol_K": -168.6, "parting": ["Ga–F 1.91 Å, order 0.52", "Al–Cl 2.39 Å, order 0.53"], "forming": ["Ga–Cl 2.24 Å, order 0.72", "Al–F 1.82 Å, order 0.59"], "charge_on_the_first_reactants_atoms_e": -0.12}, {"what": "the reactants' complex", "enthalpy_over_the_free_reactants_at_298_K_kJ_mol": {"ωB97M-V": -177.7, "PW6B95-D3(BJ)": -176.6, "PBE0-D3(BJ)": -176.2, "r²SCAN-D4": -185.2, "range": "9.0 kJ/mol, 5% of their mean size", "signs": "agree"}, "entropy_at_298_K_J_mol_K": -167.2, "parting": ["Ga–F 1.98 Å, order 0.40", "Al–Cl 2.09 Å, order 1.21"], "forming": ["Ga–Cl 4.15 Å, order 0.00", "Al–F 1.76 Å, order 0.73"], "other_bonds_between_the_two": ["Ga–C 2.02 Å, order 0.78"], "charge_on_the_first_reactants_atoms_e": -0.19}]}], "rates": {"no_saddle": "The methods enter only by the reaction's free energy, so their agreement says nothing of the rate's error.", "°C": [100, 200, 300, 400], "log10_rate_constant_cm3_per_molecule_and_s": {"hard spheres": [-9.5, -9.5, -9.4, -9.4]}, "ωB97M-V_log10_chance_per_collision": [0.0, 0.0, 0.0, 0.0], "ωB97M-V_limited_at_300_°C_by": "the reactants' meeting, so this is only a ceiling, and the need to line up can make the real rate far lower"}, "doubts": ["Some of these results are doubtful; see the notes after them."], "notes_on_the_results": {"doubts": ["At 100 °C and 1 bar a complex's free energy in ωB97M-V is 111 kJ/mol under both the free reactants' and the products'. So once collisions have cooled it the pair can be held there, and the products may come far more slowly than this rate, which counts only free reactants."]}, "run_times": ["search over shapes, conformers and spins, with the learned potential OrbMol-v2, 4 runs (4 to 10 atoms): 13 to 28 s each on 4 vCPUs (AMD EPYC, Intel Xeon).", "ωB97X-D3(BJ) relaxations and vibrations, and single points in four functionals, in PySCF, 4 runs (4 to 10 atoms): 86 to 141 s each on 4 vCPUs (AMD EPYC, Intel Xeon).", "search for a reaction's path, with the learned potential OrbMol-v2 (14 atoms): 444 s on 16 vCPUs (AMD EPYC).", "ωB97X-D3(BJ) single points along a path, in PySCF, 2 runs (14 atoms): 384 to 406 s each on 8 vCPUs (Intel Xeon).", "ωB97X-D3(BJ) relaxation of a complex, its vibrations, and single points in four functionals, in PySCF, 3 runs (14 atoms): 919 to 1,092 s each on 8 vCPUs (AMD EPYC, Intel Xeon).", "CCSD(T) in a triple-zeta basis, and MP2 in that and a quadruple-zeta one, in PySCF (4 atoms): 91 s on 4 vCPUs (Intel Xeon).", "CCSD(T) in a triple-zeta basis, and MP2 in that and a quadruple-zeta one, in PySCF, 3 runs (4 to 10 atoms): 58 to 176 s each on 8 vCPUs (AMD EPYC)."]}